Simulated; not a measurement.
{"property": "how strain changes a point defect's energies", "host": "rutile GeO2", "formula": "GeO2", "defect": "Ga on a site of Ge paired with N on a site of O", "symbol": "Ga_Ge–N_O", "method": "Plane-wave PAW DFT, in a supercell of 144 sites with one k-point away from Γ, Gaussian smearing of 0.01 eV and no symmetry, at 0 K and without vibrations, dispersion or spin–orbit coupling. Each charge starts from its own lowest site, structure and spin, which a search of many sites, rebonded shapes and random moves had found in r²SCAN and HSE06, without strain and with an older build. HSE06 relaxed the atoms to 0.005 eV/Å without strain, and to 0.01 at each strain of the series. DD-r²SCAN and r²SCAN each moved the atoms again, without strain. Each method has its own lattice and elastic constants, and its cutoff's middle is 510 eV in HSE06, 570 eV in DD-r²SCAN and 570 eV in r²SCAN. DD-r²SCAN is a dielectric-dependent global hybrid on r²SCAN, whose 24.9% of exact exchange is the inverse of r²SCAN's optical permittivity. G₀W₀ gives only the slope of the host's gap, on r²SCAN's orbitals and lattice and among 4×4×4 k-points, and warned that its gap or screening isn't converged. Each relaxed cell was searched for lower electronic states. A strained one starts from the unstrained structure and magnetic order, so another form may come lower under strain. Dipoles come from the stress less the perfect supercell's, averaged over the defect's own symmetry. Charged formation energies have Kumagai and Oba's correction, with r²SCAN's static permittivity and its slope in the strain. Their dipoles take the band edge's own slope, in place of the program's estimated offset.", "known_error": "Against measurements, and as a share of their mean size, HSE06 missed the volumes of 12 dopants in Si, Ge, GaAs and diamond by 20% on average, the pressure shifts of 16 levels in Si, Ge, GaAs and InP by 19%, and the traceless dipoles of 6 defects in Si and diamond by 26%, with every clear sign right. Most of those levels' shifts are largely the band's own. No other host was checked, and so no oxide or nitride.", "definitions": "Strain and stress are positive in tension. The conventional cell's a lies along x and its b in the plane of x and y, and tensors are listed as xx, yy, zz, yz, xz and xy. The elastic dipole is minus the formation energy's slope in the strain, with the atoms' chemical potentials fixed. The relaxation volume is that energy's slope in the pressure, where 1 Å³ is 6.24 meV/GPa. It's the crystal's change of volume at a fixed number of sites. An atom's listed neighbours are only its nearest, and may leave out bonds that are over about a tenth longer. A charged defect's values depend on where its electrons go, and have the Fermi level tied to the valence band's top unless they name the conduction band. Where a strain splits either edge, dipoles and slopes take its mean, while the series takes the highest valence state and the lowest conduction one. Under biaxial strain the crystal is a film on the named plane with a free face, and under uniaxial stress a bar along the named direction with free sides, both by linear elasticity. Slopes are for the printed orientation under each equivalent plane or direction. The series takes at each sign the one that lowers the energy most, as if the defect could turn. The values hold only for the printed form and its copies under the host's symmetry. Any form on an unlike site or along an unlike bond wasn't strained, though it can lie close in energy and have slopes of the other sign.", "notes": ["At the charge +4: In the search its energy depended noticeably on the supercell's size.", "By the search it can also take the charge -2, -1 and +3, at which it wasn't strained."], "host_crystal": {"space_group": "P4_2/mnm", "a_b_c_Å": {"HSE06": [4.408, 4.408, 2.861], "DD-r²SCAN": [4.369, 4.369, 2.844], "r²SCAN": [4.412, 4.412, 2.87]}, "volume_per_atom_Å3": {"HSE06": 9.27, "DD-r²SCAN": 9.05, "r²SCAN": 9.31}, "bulk_modulus_GPa": {"HSE06": 244, "DD-r²SCAN": 274, "r²SCAN": 241}, "elastic_constants_in_HSE06_GPa": {"C11": 330, "C12": 179, "C13": 183, "C33": 603, "C44": 158, "C66": 261}, "band_gap_eV": {"HSE06": 3.85, "DD-r²SCAN": 5.43, "r²SCAN": 2.5}, "gap_under_pressure_meV_per_GPa": {"HSE06": 52.8, "DD-r²SCAN": 52.1, "r²SCAN": 51.4, "G₀W₀": 64.3}, "dipole_to_add_per_unit_charge_for_the_conduction_band_in_HSE06_eV": [11.6, 11.6, 20.1, 0.0, 0.0, 0.0]}, "states": [{"charge": 4, "net_spin_μB": 0, "structure_in_HSE06": {"point_group_within_0.1_Å": "1", "in_words": "One Ga lies between the sites, with 4 O at 1.75 to 1.87 Å. One N lies between the sites, with 2 O at 1.24 to 1.25 Å. A site of O, which in the perfect crystal has 3 neighbours at a mean 1.88 Å, is empty, with 2 Ge at 2.11 to 2.16 Å from its middle. A site of Ge, which in the perfect crystal has 6 neighbours at a mean 1.89 Å, is empty, with 2 O at 1.72 to 1.73 Å and 3 O at 1.96 to 2.04 Å from its middle. The host's other largest moves are O by 0.32 Å.", "nearest_atoms_Å": ["Ga -0.37 1.63 0.33", "N -0.08 -1.03 0.45", "O -1.31 -1.18 0.44", "O 0.44 -0.88 1.58", "O 1.37 1.43 0.32", "O -1.11 0.96 -1.19", "O -1.15 1.03 1.86", "O -1.53 3.10 0.32", "Ge -0.33 0.28 -2.67", "Ge 2.18 -2.25 -1.10"]}, "Bader_charges_and_volumes_in_HSE06": "Ga +2.01 e and 7.0 Å³; N +0.62 e and 8.2 Å³; the perfect host's Ge +2.64 e and 5.9 Å³; the perfect host's O -1.32 e and 11.0 Å³", "elastic_dipole_eV": {"HSE06": [33.0, 24.3, 24.4, -1.5, -1.9, -7.8], "DD-r²SCAN": [34.1, 24.3, 25.4, -1.7, -2.0, -8.4], "r²SCAN": [31.6, 23.0, 23.5, -1.5, -1.8, -6.9]}, "relaxation_volume_Å3": {"HSE06": 18.4, "DD-r²SCAN": 16.7, "r²SCAN": 17.7}, "relaxation_volume_with_the_Fermi_level_at_the_conduction_band_Å3": {"HSE06": 52.2, "DD-r²SCAN": 50.1, "r²SCAN": 50.7}, "slopes_of_the_formation_energy": {"meV_per_%_of_biaxial_strain": {"(0 0 1)": {"HSE06": -425, "DD-r²SCAN": -429, "r²SCAN": -401}}, "meV_per_%_of_strain_under_uniaxial_stress": {"[1 0 0]": {"HSE06": -180, "DD-r²SCAN": -184, "r²SCAN": -169}, "[0 1 0]": {"HSE06": -53, "DD-r²SCAN": -40, "r²SCAN": -43}}}}], "agreement_of_the_methods": "Each of the defect's volumes and slopes has 3 methods. Of the 5 that aren't close to zero, they agree on every sign, and their range is a median 8% of the largest size.", "series_in_HSE06": {"hydrostatic_pressure": {"volume_change_%": [-1.5, 0.0, 1.5], "pressure_GPa": [3.84, 0.0, -3.49], "band_gap_eV": [4.052, 3.854, 3.665], "charge_+4": {"change_in_formation_energy_meV": [404, 0, -419], "the_same_at_the_conduction_band_meV": [1198, 0, -1173], "mean_distance_from_Ga_to_its_4_nearest_O_Å": [1.81, 1.814, 1.818], "mean_distance_from_N_to_its_2_nearest_O_Å": [1.248, 1.248, 1.248]}}, "biaxial_strain_on_(0 0 1)": {"strain_%": [-2.0, -1.0, 0.0, 1.0, 2.0], "stress_GPa": [-8.97, -4.23, 0.0, 3.73, 6.98], "volume_change_per_unit_strain": 1.39, "band_gap_eV": [4.126, 3.977, 3.854, 3.756, 3.685], "rise_of_the_valence_top_beyond_its_mean_slope_meV": [-15, -4, 0, -4, -15], "charge_+4": {"change_in_formation_energy_meV": [715, 384, 0, -440, -936], "the_same_at_the_conduction_band_meV": [1805, 878, 0, -830, -1611], "mean_distance_from_Ga_to_its_4_nearest_O_Å": [1.806, 1.81, 1.814, 1.818, 1.823], "mean_distance_from_N_to_its_2_nearest_O_Å": [1.249, 1.248, 1.248, 1.247, 1.247]}}, "uniaxial_stress_along_[1 0 0]_unless_another_is_named": {"strain_%": [-1.0, 0.0, 1.0], "stress_GPa": [-2.19, 0.0, 2.19], "volume_change_per_unit_strain": 0.38, "band_gap_eV": [3.891, 3.854, 3.829], "rise_of_the_valence_top_beyond_its_mean_slope_meV": [-7, 0, -6], "charge_+4": {"direction": ["[0 1 0]", null, "[1 0 0]"], "change_in_formation_energy_meV": [10, 0, -212], "the_same_at_the_conduction_band_meV": [160, 0, -311], "mean_distance_from_Ga_to_its_4_nearest_O_Å": [1.817, 1.814, 1.82], "mean_distance_from_N_to_its_2_nearest_O_Å": [1.248, 1.248, 1.247]}}}, "run_times": ["HSE06 relaxation and search for lower states of the perfect supercell, in the DFT code (144 atoms): 21 s on one H200.", "HSE06 relaxation and search for lower states, in the DFT code (144 atoms): 31 s on one H100.", "HSE06 relaxations and searches for lower states under strain of the perfect supercell, in the DFT code, 3 runs (144 atoms): 35 to 42 s each on one H200.", "HSE06 relaxations and searches for lower states under strain of the perfect supercell, in the DFT code (144 atoms): 75 s on one H100.", "HSE06 relaxations and searches for lower states under strain, in the DFT code (144 atoms): 175 s on one H100.", "DD-r²SCAN relaxation and search for lower states of the perfect supercell, in the DFT code (144 atoms): 28 s on one H200.", "DD-r²SCAN relaxation and search for lower states, in the DFT code (144 atoms): 53 s on one H100.", "r²SCAN relaxation and search for lower states of the perfect supercell, in the DFT code (144 atoms): 155 s on 8 vCPUs (Intel Xeon).", "r²SCAN relaxation and search for lower states, in the DFT code (144 atoms): 195 s on 8 vCPUs (AMD EPYC 9755)."]}